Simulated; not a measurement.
{"material": "Pm-3m NdB₆(111) on I-42m Cu₂ZnGeSe₄(103)", "family": "metals on semiconductors and insulators", "design": {"substrate": "Cu2ZnGeSe4", "film": "NdB6", "fit": 1}, "method": "One abrupt interface between two stoichiometric slabs in vacuum, at 0 K, with the film strained to the substrate. Indices are on the axes of each space group's standard setting. Each crystal was relaxed beforehand in r²SCAN+rVV10 in VASP. The learned potential PET-MAD ranked its faces and endings, and with D3 chose the arrangement, and but for magnetic metals and some other magnets set the film's thinning and inner displacements and each slab's far face, which DFT holds as they are. r²SCAN+rVV10 in our DFT code (PAW, 480 eV, dipole correction) relaxed up to 6 Å on each side of the interface, and the same atoms of each slab alone, for up to three pairs of endings. The values are those of the pair with the highest work of separation less the cost of its two cuts, which is the potential's less what the bare slabs gain in DFT. Band edges are those of the unstrained bulk crystals in HSE06, plus any spin–orbit shift from r²SCAN in VASP, lined up by the atoms' potentials in each slab's middle, and followed to the interface along any field there.", "check_against_measurements": {"summary": "The barriers were compared with published measurements on 249 pairs, whatever face was measured and with a pair's two barriers related by its measured gap, and were 0.45 eV off for electrons and 0.53 for holes (root mean square), with the largest misses on wide gaps. Their differences between two substrates under one metal beat predicting none, though for electrons only narrowly without the gaps of over 5 eV, but those between two metals on one substrate didn't: they were 0.44 eV off against 0.38, though 70% of those measured at 0.2 eV or more had the right sign. The works were compared with those of 62 pairs, mostly from liquid drops on ceramics or glass and then raised by 28% (the median by which the solid metals' calculated surface energies exceed their liquids' measured surface tensions), and were 0.76 J/m² too high on average, most of all on nitrides, SiC and diamond, and their differences were worse than predicting none (1.04 against 0.54 J/m²). The dipole is unchecked. Where two metals' barriers were calculated to differ by 0.65 eV or more, the measured difference was typically a third of that, so a ranking of metals is the calculation's, and may not hold in real contacts. The 25 electron barriers that were calculated at 0.6 eV or less, with 1.5 eV or more for holes, were 0.5 eV too low on average. About a fifth of the library was added after this comparison: most of its magnets, ordered alloys and semimetals, every crystal of over 24 atoms, and those with Pr, Nd or a noble gas. Eleven electron barriers with those metals, seven of them Cr's, were then 0.77 eV off, or 0.43 without Cr on BN, which was 2.2 eV too low. Three more were stopped unfinished.", "properties": {"electron barrier": {"bar": "missed, with an error in a change of substrate of 0.63 eV, against a bar of 0.40 and 1.31 for predicting no change", "least_change_taken_as_resolved": "0.65 eV"}, "hole barrier": {"bar": "missed, with an error in a change of substrate of 0.80 eV, against a bar of 0.40 and 1.71 for predicting no change", "least_change_taken_as_resolved": "0.8 eV"}}, "failed": {"a barrier's change between two metals on one substrate": "an error of 0.44 eV, against a bar of 0.40 and 0.38 for predicting no change", "work of separation": "an error in a change of 1.04 J/m², against a bar of 0.45 and 0.54 for predicting no change"}}, "known_limit": "Against measurements of liquid metals on crystals with a gap, this method's works of separation did worse than predicting no change. They are those of ideal, clean faces, and can be many times the measured ones, above all on diamond, SiC and nitrides. Our DFT code often warns that a k-mesh, which is shifted off Γ, lacks the crystal's symmetry. For 107 bulk crystals with that warning, the HSE06 gaps were within 0.1 eV of VASP's. Its effect on the slabs is untested.", "warnings": ["The 4f electrons of Nd are held in the core, as for a trivalent atom, by pslibrary's PAW files with an added f projector that was set by agreement with VASP.", "Nothing tests how far the two crystals would react in time, or whether this interface could be grown. Other faces, endings or oxygen contents can give very different values."], "caution": "Some of these results are doubtful; see the notes after them.", "substrate": {"formula": "Cu2ZnGeSe4", "space_group": "I-42m", "lattice_lengths_A": [5.562, 5.562, 11.136], "face": "(103)", "cells_in_the_ending": 1, "outer_planes_before_relaxing": "Se, Ge at 0.4 Å, Se at 0.9 Å, Cu at 1.2 Å", "on_the_relaxed_bare_face": "each element's outermost atom lies at a depth of 0.0 Å for Se, 1.0 Å for Ge, 1.7 Å for Cu and 1.9 Å for Zn", "hse06_gap_eV": 0.8, "r2scan_rvv10_gap_without_spin_orbit_coupling_eV": 0.11, "spin_orbit_coupling_included": true, "bare_ionisation_energy_eV": 5.47, "bare_electron_affinity_eV": 4.67}, "film": {"formula": "NdB6", "space_group": "Pm-3m", "lattice_lengths_A": [4.124, 4.124, 4.124], "face": "(111)", "cells_in_the_ending": 1, "outer_planes_before_relaxing": "B₃, Nd at 0.5 Å, B₃ at 1.0 Å, B₃ at 2.4 Å", "on_the_relaxed_bare_face": "each element's outermost atom lies at a depth of 0.0 Å for B and 0.6 Å for Nd", "note": "The lattice lengths are the unstrained crystal's, and the bare levels the strained film's.", "bare_work_function_eV": 4.24}, "fit": "4 cells of NdB₆(111) on 2 of Cu₂ZnGeSe₄(103), with [10-1] along [010], in 111.6 Å² and 268 atoms; the film is strained by −0.7% and −4.7% in the plane and +2.1% along its normal", "values": {"electron_barrier_eV": 0.1, "hole_barrier_eV": 0.7, "work_of_separation_J_per_m2": 0.9, "shortest_distance_across_A": 2.08, "interface_dipole_eV": -0.53}, "standard_errors": {"electron_barrier_eV": 0.2, "hole_barrier_eV": 0.2, "interface_dipole_eV": 0.2}, "definitions": {"electron_barrier_eV": "The substrate's conduction edge less the Fermi level.", "hole_barrier_eV": "The Fermi level less the substrate's valence edge.", "work_of_separation_J_per_m2": "The energy to part the interface into two relaxed slabs, with the film still strained.", "shortest_distance_across_A": "The shortest distance between an atom of the substrate and one of the film.", "interface_dipole_eV": "How far joining raises the film's levels against the substrate's, from where a common vacuum level puts them.", "standard_errors": "Rough allowances for tied endings, a field in a slab, charge in r²SCAN's bands or a semimetal's gap on the k-mesh. They aren't statistical, and leave out the method's own error."}, "search": ["the learned potential PET-MAD, with D3's dispersion, relaxed 32 placings of 2 pairs of endings, and has a work of separation of 0.84 J/m² for this one", "Cu₂ZnGeSe₄ ends, before relaxing and in one cell of its face, in Se, Ge at 0.4 Å, Se at 0.9 Å, Cu at 1.2 Å", "NdB₆ ends, before relaxing and in one cell of its face, in B₃, Nd at 0.5 Å, B₃ at 1.0 Å, B₃ at 2.4 Å", "the potential has no spin, and was given La in place of Nd"], "other_endings": ["in the same DFT with Cu₂ZnGeSe₄ ending in Cu, Se at 0.4 Å, Zn at 0.8 Å, Se at 1.2 Å, which ranks 0.12 J/m² behind: electron barrier 0.15 eV, hole barrier 0.65 eV, dipole −0.49 eV and work of separation 0.78 J/m², with a bare ionisation energy of 5.37 eV for Cu₂ZnGeSe₄ and B–Cu nearest across (its joined cell's furthest atom, of Cu, moved 0.56 Å; less sure, for charge in r²SCAN's own bands)"], "bonding": "shortest distance across 2.08 Å (B–Ge, the film's atom first); contacts within 1.17 times their covalent radii and 0.7 Å of both atoms' shortest: B–Ge 1.8 per nm² at 2.08–2.11 Å, B–Se 2.7 per nm² at 2.12–2.17 Å, Nd–Se 1.8 per nm² at 2.99–3.39 Å", "structure": {"cell_A": [[5.562, 0.0, 0.0], [0.0, 20.06, 0.0], [0.0, 0.0, 50.4]], "symbols": "Cu Se Zn Se Cu Se Ge Se Cu Se Zn Se Cu Se Ge Se Cu Se Zn Se Cu Se Ge Se Cu Se Zn Se Cu Se Ge Se Cu Se Zn Se Cu Se Ge Se Cu Se Zn Se Cu Se Ge Se Cu Se Zn Se Cu Se Ge Se Cu Se Zn Se Cu Se Ge Se Cu Se Zn Se Cu Se Ge Se Cu Se Zn Se Cu Se Ge Se Cu Se Zn Se Cu Se Ge Se Cu Se Zn Se Cu Se Ge Se Cu Se Zn Se Cu Se Ge Se Cu Se Zn Se Cu Se Ge Se Cu Se Zn Se Cu Se Ge Se Cu Se Zn Se Cu Se Ge Se B B B Nd B B B B B B Nd B B B B B B Nd B B B B B B Nd B B B B B B Nd B B B B B B Nd B B B B B B Nd B B B B B B Nd B B B B B B Nd B B B B B B Nd B B B B B B Nd B B B B B B Nd B B B B B B Nd B B B B B B Nd B B B B B B Nd B B B B B B Nd B B B B B B Nd B B B B B B Nd B B B B B B Nd B B B B B B Nd B B B", "substrate_atoms": 128, "positions_from_the_learned_potential_A": [[0.12, 6.47, 7.68], [1.7, 5.04, 7.04], [0.5, 3.1, 8.01], [1.6, 1.13, 7.42], [3.08, 9.87, 8.74], [4.01, 7.57, 8.68], [2.86, 5.47, 9.07], [4.11, 3.45, 9.47], [2.45, 1.58, 9.58], [1.32, 9.82, 10.23], [0.03, 7.76, 10.59], [1.41, 5.75, 10.99], [5.54, 3.86, 11.33], [1.37, 1.95, 11.7], [5.56, 0.02, 12.13], [4.14, 8.12, 12.57], [2.78, 6.19, 12.9], [4.2, 4.31, 13.27], [2.78, 2.33, 13.68], [4.2, 0.36, 14.09], [5.56, 8.51, 14.45], [1.36, 6.58, 14.78], [5.56, 4.65, 15.22], [1.36, 2.71, 15.66], [5.56, 0.79, 15.99], [4.2, 8.94, 16.35], [2.78, 6.96, 16.76], [4.2, 4.98, 17.17], [2.78, 3.1, 17.54], [4.14, 1.18, 17.87], [5.56, 9.27, 18.31], [1.36, 7.34, 18.75], [5.56, 5.41, 19.08], [1.42, 3.53, 19.44], [5.56, 1.56, 19.85], [4.2, 9.61, 20.26], [2.78, 7.73, 20.62], [4.14, 5.8, 20.95], [2.78, 3.87, 21.4], [4.14, 1.94, 21.84], [2.78, 0.01, 22.17], [1.42, 8.16, 22.53], [5.56, 6.18, 22.94], [1.42, 4.2, 23.35], [5.56, 2.32, 23.71], [1.36, 0.4, 24.04], [2.78, 8.5, 24.48], [4.14, 6.56, 24.92], [2.78, 4.64, 25.25], [4.2, 2.75, 25.66], [2.75, 0.79, 26.04], [1.41, 8.83, 26.46], [0.04, 6.93, 26.76], [1.35, 4.98, 27.14], [5.55, 3.05, 27.64], [1.35, 1.12, 28.06], [2.58, 9.3, 28.53], [4.13, 7.44, 28.57], [3.0, 5.29, 28.91], [4.37, 3.45, 29.68], [3.08, 1.49, 29.61], [1.12, 9.57, 30.55], [5.21, 7.53, 30.69], [1.62, 6.09, 30.83], [2.9, 16.5, 7.68], [4.48, 15.07, 7.04], [3.28, 13.13, 8.01], [4.38, 11.16, 7.42], [0.3, 19.9, 8.74], [1.23, 17.6, 8.68], [0.08, 15.5, 9.07], [1.33, 13.48, 9.47], [5.23, 11.61, 9.58], [4.1, 19.85, 10.23], [2.81, 17.79, 10.59], [4.19, 15.78, 10.99], [2.76, 13.89, 11.33], [4.15, 11.98, 11.7], [2.78, 10.05, 12.13], [1.36, 18.15, 12.57], [5.56, 16.22, 12.9], [1.42, 14.34, 13.27], [5.56, 12.36, 13.68], [1.42, 10.39, 14.09], [2.78, 18.54, 14.45], [4.14, 16.61, 14.78], [2.78, 14.68, 15.22], [4.14, 12.74, 15.66], [2.78, 10.82, 15.99], [1.42, 18.97, 16.35], [5.56, 16.99, 16.76], [1.42, 15.01, 17.17], [5.56, 13.13, 17.54], [1.36, 11.21, 17.87], [2.78, 19.3, 18.31], [4.14, 17.37, 18.75], [2.78, 15.44, 19.08], [4.2, 13.56, 19.44], [2.78, 11.59, 19.85], [1.42, 19.64, 20.26], [5.56, 17.76, 20.62], [1.36, 15.83, 20.95], [5.56, 13.9, 21.4], [1.36, 11.97, 21.84], [5.56, 10.04, 22.17], [4.2, 18.19, 22.53], [2.78, 16.21, 22.94], [4.2, 14.23, 23.35], [2.78, 12.35, 23.71], [4.14, 10.43, 24.04], [5.56, 18.52, 24.48], [1.36, 16.59, 24.92], [5.56, 14.67, 25.25], [1.41, 12.77, 25.64], [0.0, 10.77, 26.01], [4.19, 18.88, 26.43], [2.82, 16.99, 26.75], [4.14, 15.03, 27.12], [2.84, 13.06, 27.55], [4.12, 11.09, 27.99], [5.52, 19.26, 28.37], [1.37, 17.35, 28.6], [0.32, 15.17, 28.78], [1.66, 13.37, 29.61], [0.44, 11.41, 29.29], [4.05, 19.52, 30.26], [2.61, 17.62, 30.65], [4.44, 15.81, 30.9], [2.64, 19.48, 43.36], [0.65, 15.86, 43.36], [4.23, 19.49, 43.36], [3.43, 16.57, 42.92], [1.49, 18.73, 42.54], [0.65, 17.26, 42.55], [5.38, 18.74, 42.54], [5.37, 17.74, 41.07], [0.65, 19.23, 41.06], [1.5, 17.74, 41.07], [0.66, 14.87, 40.55], [4.29, 17.05, 40.05], [3.43, 15.54, 40.05], [2.58, 17.05, 40.04], [2.58, 16.04, 38.61], [3.43, 17.55, 38.6], [4.29, 16.04, 38.61], [0.65, 18.2, 38.07], [1.5, 15.35, 37.57], [3.44, 18.87, 37.58], [5.35, 15.35, 37.56], [2.58, 19.36, 36.14], [0.65, 15.85, 36.13], [4.29, 19.37, 36.13], [3.45, 16.5, 35.57], [1.51, 18.68, 35.12], [0.66, 17.18, 35.13], [5.36, 18.67, 35.1], [5.38, 17.67, 33.66], [0.68, 19.14, 33.64], [1.52, 17.65, 33.69], [3.48, 19.91, 33.18], [4.25, 16.94, 32.74], [3.38, 15.49, 32.69], [2.56, 16.97, 32.64], [5.42, 14.47, 43.36], [3.43, 10.84, 43.36], [1.45, 14.47, 43.36], [0.65, 11.56, 42.92], [4.27, 13.72, 42.54], [3.43, 12.25, 42.55], [2.6, 13.72, 42.54], [2.59, 12.72, 41.07], [3.43, 14.21, 41.06], [4.28, 12.72, 41.07], [3.44, 9.86, 40.55], [1.51, 12.03, 40.05], [0.65, 10.52, 40.05], [5.36, 12.03, 40.04], [5.36, 11.02, 38.61], [0.65, 12.53, 38.6], [1.51, 11.02, 38.61], [3.43, 13.18, 38.07], [4.28, 10.34, 37.56], [0.65, 13.85, 37.57], [2.57, 10.33, 37.56], [5.36, 14.34, 36.12], [3.42, 10.84, 36.13], [1.51, 14.35, 36.14], [0.64, 11.5, 35.61], [4.27, 13.66, 35.09], [3.43, 12.16, 35.12], [2.58, 13.67, 35.11], [2.56, 12.63, 33.67], [3.4, 14.13, 33.62], [4.25, 12.63, 33.63], [0.64, 14.78, 33.26], [1.4, 11.89, 32.88], [0.65, 10.44, 32.56], [5.4, 11.87, 32.81], [2.64, 9.45, 43.36], [0.65, 5.83, 43.36], [4.23, 9.46, 43.36], [3.43, 6.54, 42.92], [1.49, 8.71, 42.54], [0.65, 7.23, 42.55], [5.38, 8.71, 42.54], [5.37, 7.71, 41.07], [0.65, 9.2, 41.06], [1.5, 7.71, 41.07], [0.66, 4.84, 40.55], [4.29, 7.02, 40.05], [3.43, 5.51, 40.05], [2.58, 7.02, 40.04], [2.58, 6.01, 38.61], [3.43, 7.52, 38.6], [4.29, 6.01, 38.61], [0.65, 8.17, 38.07], [1.51, 5.34, 37.57], [3.43, 8.83, 37.56], [5.36, 5.33, 37.58], [2.57, 9.33, 36.11], [0.64, 5.83, 36.13], [4.29, 9.34, 36.12], [3.43, 6.48, 35.6], [1.5, 8.64, 35.05], [0.63, 7.15, 35.09], [5.34, 8.66, 35.07], [5.31, 7.64, 33.64], [0.63, 9.13, 33.61], [1.48, 7.62, 33.61], [3.37, 9.8, 33.09], [4.26, 7.0, 32.49], [3.55, 5.58, 32.91], [2.54, 6.87, 32.56], [5.42, 4.44, 43.36], [3.43, 0.81, 43.36], [1.45, 4.44, 43.36], [0.65, 1.53, 42.92], [4.27, 3.69, 42.54], [3.43, 2.22, 42.55], [2.6, 3.69, 42.54], [2.59, 2.69, 41.07], [3.43, 4.18, 41.06], [4.28, 2.69, 41.07], [3.44, 19.89, 40.55], [1.51, 2.0, 40.05], [0.65, 0.49, 40.05], [5.36, 2.0, 40.04], [5.36, 0.99, 38.61], [0.65, 2.5, 38.6], [1.51, 0.99, 38.61], [3.43, 3.15, 38.07], [4.29, 0.31, 37.57], [0.66, 3.83, 37.59], [2.58, 0.31, 37.57], [5.36, 4.32, 36.16], [3.43, 0.81, 36.13], [1.51, 4.33, 36.14], [0.67, 1.47, 35.61], [4.29, 3.63, 35.15], [3.44, 2.14, 35.12], [2.59, 3.64, 35.12], [2.64, 2.67, 33.62], [3.5, 4.17, 33.68], [4.31, 2.65, 33.68], [0.67, 4.73, 33.27], [1.5, 1.9, 32.78], [0.71, 0.51, 32.85], [5.48, 1.9, 32.87]], "relaxed_positions_A": [[0.12, 6.47, 7.68], [1.7, 5.04, 7.04], [0.5, 3.1, 8.01], [1.6, 1.13, 7.42], [3.08, 9.87, 8.74], [4.01, 7.57, 8.68], [2.86, 5.47, 9.07], [4.11, 3.45, 9.47], [2.45, 1.58, 9.58], [1.32, 9.82, 10.23], [0.03, 7.76, 10.59], [1.41, 5.75, 10.99], [5.54, 3.86, 11.33], [1.37, 1.95, 11.7], [5.56, 0.02, 12.13], [4.14, 8.12, 12.57], [2.78, 6.19, 12.9], [4.2, 4.31, 13.27], [2.78, 2.33, 13.68], [4.2, 0.36, 14.09], [5.56, 8.51, 14.45], [1.36, 6.58, 14.78], [5.56, 4.65, 15.22], [1.36, 2.71, 15.66], [5.56, 0.79, 15.99], [4.2, 8.94, 16.35], [2.78, 6.96, 16.76], [4.2, 4.98, 17.17], [2.78, 3.1, 17.54], [4.14, 1.18, 17.87], [5.56, 9.27, 18.31], [1.36, 7.34, 18.75], [5.56, 5.41, 19.08], [1.42, 3.53, 19.44], [5.56, 1.56, 19.85], [4.2, 9.61, 20.26], [2.78, 7.73, 20.62], [4.14, 5.8, 20.95], [2.78, 3.87, 21.4], [4.14, 1.94, 21.84], [2.78, 0.01, 22.17], [1.42, 8.16, 22.53], [5.56, 6.18, 22.94], [1.42, 4.2, 23.35], [5.56, 2.32, 23.71], [1.36, 0.4, 24.04], [2.78, 8.5, 24.48], [4.14, 6.56, 24.92], [2.78, 4.64, 25.25], [4.2, 2.75, 25.64], [2.76, 0.78, 26.04], [1.45, 8.84, 26.45], [0.09, 6.93, 26.72], [1.38, 4.98, 27.14], [5.57, 3.06, 27.61], [1.35, 1.11, 28.04], [2.7, 9.18, 28.46], [4.23, 7.35, 28.57], [3.01, 5.28, 28.95], [4.4, 3.44, 29.67], [3.1, 1.5, 29.52], [1.33, 9.47, 30.38], [5.35, 7.57, 30.68], [1.66, 5.94, 30.93], [2.9, 16.5, 7.68], [4.48, 15.07, 7.04], [3.28, 13.13, 8.01], [4.38, 11.16, 7.42], [0.3, 19.9, 8.74], [1.23, 17.6, 8.68], [0.08, 15.5, 9.07], [1.33, 13.48, 9.47], [5.23, 11.61, 9.58], [4.1, 19.85, 10.23], [2.81, 17.79, 10.59], [4.19, 15.78, 10.99], [2.76, 13.89, 11.33], [4.15, 11.98, 11.7], [2.78, 10.05, 12.13], [1.36, 18.15, 12.57], [5.56, 16.22, 12.9], [1.42, 14.34, 13.27], [5.56, 12.36, 13.68], [1.42, 10.39, 14.09], [2.78, 18.54, 14.45], [4.14, 16.61, 14.78], [2.78, 14.68, 15.22], [4.14, 12.74, 15.66], [2.78, 10.82, 15.99], [1.42, 18.97, 16.35], [5.56, 16.99, 16.76], [1.42, 15.01, 17.17], [5.56, 13.13, 17.54], [1.36, 11.21, 17.87], [2.78, 19.3, 18.31], [4.14, 17.37, 18.75], [2.78, 15.44, 19.08], [4.2, 13.56, 19.44], [2.78, 11.59, 19.85], [1.42, 19.64, 20.26], [5.56, 17.76, 20.62], [1.36, 15.83, 20.95], [5.56, 13.9, 21.4], [1.36, 11.97, 21.84], [5.56, 10.04, 22.17], [4.2, 18.19, 22.53], [2.78, 16.21, 22.94], [4.2, 14.23, 23.35], [2.78, 12.35, 23.71], [4.14, 10.43, 24.04], [5.56, 18.52, 24.48], [1.36, 16.59, 24.92], [5.56, 14.67, 25.25], [1.42, 12.76, 25.64], [-0.0, 10.78, 26.03], [4.19, 18.87, 26.43], [2.82, 16.98, 26.77], [4.13, 15.01, 27.13], [2.83, 13.02, 27.59], [4.15, 11.07, 28.05], [5.45, 19.3, 28.42], [1.31, 17.37, 28.57], [0.32, 15.18, 28.79], [1.65, 13.37, 29.64], [0.35, 11.41, 29.53], [4.02, 19.57, 30.32], [2.62, 17.62, 30.61], [4.46, 15.85, 30.96], [2.58, 19.58, 43.37], [0.59, 15.96, 43.37], [4.16, 19.59, 43.37], [3.37, 16.67, 42.93], [1.43, 18.84, 42.55], [0.59, 17.36, 42.56], [5.31, 18.84, 42.55], [5.3, 17.84, 41.08], [0.59, 19.33, 41.07], [1.44, 17.84, 41.08], [0.59, 14.97, 40.56], [4.22, 17.15, 40.05], [3.37, 15.64, 40.06], [2.51, 17.15, 40.05], [2.51, 16.14, 38.62], [3.37, 17.65, 38.61], [4.22, 16.14, 38.62], [0.59, 18.3, 38.08], [1.45, 15.45, 37.59], [3.37, 18.96, 37.59], [5.28, 15.45, 37.59], [2.51, 19.45, 36.16], [0.59, 15.94, 36.16], [4.24, 19.45, 36.16], [3.39, 16.56, 35.61], [1.46, 18.75, 35.11], [0.61, 17.24, 35.14], [5.29, 18.75, 35.11], [5.28, 17.73, 33.7], [0.62, 19.22, 33.65], [1.45, 17.71, 33.69], [3.43, 20.02, 33.21], [4.16, 17.0, 32.76], [3.27, 15.56, 32.69], [2.47, 17.04, 32.59], [5.36, 14.57, 43.37], [3.37, 10.94, 43.37], [1.38, 14.57, 43.37], [0.59, 11.66, 42.93], [4.21, 13.82, 42.55], [3.37, 12.35, 42.56], [2.53, 13.82, 42.55], [2.52, 12.82, 41.08], [3.37, 14.31, 41.07], [4.22, 12.82, 41.08], [3.37, 9.96, 40.56], [1.44, 12.13, 40.05], [0.59, 10.62, 40.06], [5.29, 12.13, 40.05], [5.3, 11.12, 38.62], [0.59, 12.63, 38.61], [1.44, 11.12, 38.62], [3.37, 13.28, 38.08], [4.23, 10.43, 37.57], [0.58, 13.94, 37.6], [2.5, 10.43, 37.57], [5.28, 14.42, 36.16], [3.36, 10.92, 36.14], [1.45, 14.43, 36.18], [0.56, 11.59, 35.61], [4.22, 13.73, 35.12], [3.35, 12.23, 35.13], [2.5, 13.76, 35.13], [2.46, 12.72, 33.71], [3.31, 14.24, 33.67], [4.16, 12.74, 33.64], [0.58, 14.8, 33.31], [1.3, 12.02, 32.85], [0.52, 10.59, 32.77], [5.28, 12.0, 32.75], [2.58, 9.55, 43.37], [0.59, 5.93, 43.37], [4.16, 9.56, 43.37], [3.37, 6.64, 42.93], [1.43, 8.81, 42.55], [0.59, 7.33, 42.56], [5.31, 8.81, 42.55], [5.3, 7.81, 41.08], [0.59, 9.3, 41.07], [1.44, 7.81, 41.08], [0.59, 4.94, 40.56], [4.22, 7.12, 40.05], [3.37, 5.61, 40.06], [2.51, 7.12, 40.05], [2.51, 6.11, 38.62], [3.37, 7.62, 38.61], [4.22, 6.11, 38.62], [0.59, 8.27, 38.08], [1.45, 5.42, 37.58], [3.36, 8.92, 37.58], [5.29, 5.42, 37.59], [2.49, 9.41, 36.14], [0.59, 5.91, 36.15], [4.22, 9.41, 36.15], [3.35, 6.55, 35.65], [1.44, 8.7, 35.08], [0.57, 7.2, 35.1], [5.26, 8.71, 35.09], [5.26, 7.69, 33.66], [0.55, 9.21, 33.65], [1.45, 7.7, 33.64], [3.26, 9.91, 33.12], [4.25, 7.13, 32.42], [3.57, 5.67, 32.84], [2.56, 7.01, 32.59], [5.36, 4.54, 43.37], [3.37, 0.91, 43.37], [1.38, 4.54, 43.37], [0.59, 1.63, 42.93], [4.21, 3.79, 42.55], [3.37, 2.32, 42.56], [2.53, 3.79, 42.55], [2.52, 2.79, 41.08], [3.37, 4.28, 41.07], [4.22, 2.79, 41.08], [3.37, 19.99, 40.56], [1.44, 2.1, 40.05], [0.59, 0.59, 40.06], [5.29, 2.1, 40.05], [5.3, 1.09, 38.62], [0.59, 2.6, 38.61], [1.44, 1.09, 38.62], [3.37, 3.25, 38.08], [4.24, 0.4, 37.58], [0.59, 3.91, 37.6], [2.51, 0.41, 37.58], [5.29, 4.4, 36.19], [3.37, 0.9, 36.14], [1.46, 4.4, 36.17], [0.61, 1.56, 35.62], [4.25, 3.71, 35.14], [3.38, 2.21, 35.12], [2.53, 3.72, 35.12], [2.58, 2.75, 33.63], [3.45, 4.27, 33.69], [4.28, 2.72, 33.69], [0.61, 4.75, 33.33], [1.45, 1.98, 32.76], [0.66, 0.58, 32.83], [5.42, 1.98, 32.83]], "largest_force_eV_per_A": 0.026}, "notes_on_the_results": {"warnings": ["The Fermi level has reached r²SCAN's own conduction band, whose carriers hold it back, so the barriers are less sure. The edges are read just behind the relaxed atoms."]}, "run_times": ["structure search with the learned potential PET-MAD and D3 (268 atoms): 988 s on 16 vCPUs (AMD EPYC).", "r²SCAN+rVV10 potentials and edges of a bulk crystal in our DFT code (8 atoms): 9 s on 16 vCPUs (Intel Xeon).", "HSE06 band edges of a bulk crystal in our DFT code (8 atoms): 12 s on 16 vCPUs (AMD EPYC).", "r²SCAN+rVV10 relaxation of a slab in our DFT code, 7 runs (128 to 268 atoms): 250 to 3,958 s each on 16 vCPUs (AMD EPYC, Intel Xeon).", "r²SCAN+rVV10 single point of a slab in our DFT code, 2 runs (268 atoms): 553 to 655 s each on 60 vCPUs (Intel Xeon).", "r²SCAN+rVV10 single point of a slab in our DFT code, 3 runs (128 to 140 atoms): 39 to 342 s each on 16 vCPUs (AMD EPYC, Intel Xeon)."]}